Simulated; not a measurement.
{"property": "local vibrational modes of a defect", "host": "diamond", "formula": "C", "defect": "Sn on a site of C paired with an interstitial C", "symbol": "Sn_C–C_i", "charge": "+1", "space_group_of_the_host": "Fd-3m", "series": ["Local modes of an interstitial C paired with another defect, in diamond", "Local modes of Sn_C–C_i in diamond, by charge", "Local modes of Sn_C–C_i(+1) across hosts"], "method": "Every value is calculated by DFT, and not measured, in the plane-wave PAW program VASP 6.6.1, and is in the meta-GGA r²SCAN unless it's under another method's name. The cell has 96 sites, on the lattice of r²SCAN in our DFT code, with one mean-value k-point, a cutoff of 500 eV and the PAW files C_GW_new and Sn_d. Its charge has a uniform background, and its forces no correction for that. Each run began with a rough one in PBEsol, from neutral atoms, whose mismatch in charge can set off a BRMIX warning there. The form and spin that it starts from were the lowest at this charge in HSE06, in a search of many sites, shapes and spins in our DFT code, on an earlier build, in which this charge is stable for some Fermi levels. That leaves out states whose carrier spreads into the host's bands. Such a search misses a lower form in about 4% of cases. r²SCAN relaxed that start, and moved the light atom (C#1) by ±0.02 Å along three axes. The other force constants began as the perfect supercell's in r²SCAN, with guessed springs for new bonds. Those that a local mode needs were then calculated, by further moves along it, until at least 95% of it lay along calculated moves. That analysis is by our own code. To compare methods, the screened hybrid HSE06 and the GGAs PBEsol and RPBE were each set to relax the defect in that cell, and to move it there along the highest of those modes, up to three (only the highest of a degenerate set), allowing for a small change in their shape. All keep that one lattice. Each method's own would change its values. There is no dispersion term, spin–orbit coupling, temperature or zero-point expansion of the lattice.", "lab_check": "For modes of heavier atoms, r²SCAN passed a check against 45 measured lines in semiconductors, with none in an oxide. It found no mode for one. Its harmonic values of the rest were 2.0% off on average and 9% at worst, and its changes between defects in one host were 8% off, with the right sign in 269 of the 270 that were over 3%. HSE06 was about 2% off, and PBEsol and RPBE 3 to 4% too low. Over both H and heavier atoms, 45 isotope shifts were 4.6% off. Most of the measured lines were read in abstracts, reviews and tables, and no mode in a gap of the host's bands was among them.", "known_error": "In 95 defects in oxides, nitrides and other crystals with wide gaps, a cell of about twice this size changed local modes by 0.5% on average and 2.6% at most, but for one that relaxed otherwise. A 2×2×2 k-mesh changed those of about 120 defects by 0.2% on average and 3% at most. Harder PAW files at 950 eV changed 115 defects' modes by 0.5% on average and 7% at most. Moving every atom changed three defects' by at most 0.2%. A mode near a band's edge can count as local in one cell and not in another, and one can be missed if it's weakly localised, above all in a gap, or if it lies mostly on a displaced neighbour. Under 1,000 cm⁻¹ HSE06's values, which come from its forces, are now and then rough. ", "definitions": "A local mode here lies outside the perfect crystal's phonon bands (over 1% above their top, or in a gap and 2.5% clear of them), and has at least 30% of its kinetic energy on the light atoms and their neighbours. The defect's other atoms may have modes of their own, which are given apart, and only where they were calculated and lie over 2% above the bands. The point group is that of the atoms within about 3 Å of the defect, to 0.05 Å. Modes that it makes degenerate are given as one, at their mean, since the cell's shape and its k-points can split them, and can lower the point group too. Wavenumbers are harmonic unless they're called anharmonic, and are for each element's commonest isotope. Whether a mode shows in infrared absorption or Raman scattering isn't calculated. A light atom's force constants and own wavenumbers are with every other atom held, along its three principal axes, and aren't lines of a spectrum. Its quartiles are those of the wavenumbers among which its kinetic energy along that axis is shared once all atoms move. Inside the host's bands these are rough, since they rest mostly on the perfect crystal's force constants, and are no sharp lines. A small v is a vacancy.", "notes": ["PBEsol has no value for a mode that may mix strongly with others in that method, or that it found unstable."], "structure_in_r²SCAN": {"shape": "One Sn lies on a 4-fold site of C, with 5 C at 1.89 to 2.20 Å. One C lies 0.72 Å from a 4-fold site of C, with 3 C at 1.31 to 1.37 Å. Those two atoms are 2.65 Å apart. Of the host's other atoms, these have drawn apart: C–C from 1.54 to 2.37 Å and C–C from 1.54 to 2.07 Å.", "point_group": "Cs", "atoms_Å": {"C#1": "0.000 0.000 0.000", "C#2": "0.283 -1.241 0.313", "C#3": "-0.921 0.421 -0.879", "C#4": "0.838 0.681 0.840", "Sn#5": "1.801 -0.705 1.813"}, "largest_force_left_eV/Å": 0.008}, "electrons_in_r²SCAN": {"net_spin_μB": 1, "moments_in_the_atoms'_spheres_μB": {"C#1": 0.47}, "least_gap_within_one_spin_at_the_k_point_eV": 0.58, "energies_of_other_net_spins_above_it_unrelaxed_eV": {"3 μB": 1.4}}, "top_of_the_host's_phonon_bands_in_r²SCAN": "1349 cm⁻¹, from the force constants of a perfect cell of 216 sites.", "local_modes": [{"r²SCAN_wavenumber_cm⁻¹": 1970, "degeneracy": 1, "lies": "46% above the host's phonon bands", "shares_of_its_kinetic_energy": {"C#1": 0.6, "C#2": 0.22, "C#3": 0.15}, "moves_for_a_longest_of_1": {"C#1": "-0.53 0.67 -0.52", "C#2": "0.12 -0.58 0.14", "C#3": "0.34 -0.16 0.33", "C#4": "0.11 0.06 0.10"}, "changes_of_bonds_with_those_moves": {"C#1–C#2": 1.48, "C#1–C#3": -1.42, "C#1–C#4": 0.47}, "direction_of_C#1's_move": "7° from a ⟨111⟩ direction", "isotopes_in_r²SCAN": [{"change": "¹³C in place of ¹²C at C#1", "wavenumber_cm⁻¹": 1924, "shift_cm⁻¹": -46.1}], "by_method_cm⁻¹": {"r²SCAN": 1970, "HSE06": 2003, "PBEsol": 1905, "RPBE": 1919}, "methods'_range_as_%_of_their_mean": 5.0}, {"r²SCAN_wavenumber_cm⁻¹": 1702, "degeneracy": 1, "lies": "26% above the host's phonon bands", "shares_of_its_kinetic_energy": {"C#1": 0.5, "C#4": 0.19, "C#2": 0.18, "C#3": 0.11}, "moves_for_a_longest_of_1": {"C#1": "-0.51 -0.72 -0.48", "C#2": "-0.08 0.58 -0.16", "C#3": "0.34 -0.08 0.31", "C#4": "0.35 0.33 0.37"}, "changes_of_bonds_with_those_moves": {"C#1–C#2": -1.06, "C#1–C#3": -0.9, "C#1–C#4": 1.57}, "direction_of_C#1's_move": "11° from a ⟨111⟩ direction", "isotopes_in_r²SCAN": [{"change": "¹³C in place of ¹²C at C#1", "wavenumber_cm⁻¹": 1670, "shift_cm⁻¹": -32.8}], "by_method_cm⁻¹": {"r²SCAN": 1702, "HSE06": 1711, "PBEsol": 1669, "RPBE": 1676}, "methods'_range_as_%_of_their_mean": 2.5}, {"r²SCAN_wavenumber_cm⁻¹": 1399, "degeneracy": 1, "lies": "4% above the host's phonon bands", "motion": "It's mostly a motion of other atoms, with under a tenth of its kinetic energy on C#1.", "shares_of_its_kinetic_energy": {"C#3": 0.23, "C#4": 0.18, "C#2": 0.08, "C#1": 0.02}, "moves_for_a_longest_of_1": {"C#1": "-0.16 -0.21 -0.14", "C#2": "0.01 -0.54 0.24", "C#3": "-0.70 0.27 -0.66", "C#4": "0.53 0.48 0.51"}, "changes_of_bonds_with_those_moves": {"C#1–C#2": 0.44, "C#1–C#3": 0.86, "C#1–C#4": 1.17}, "isotopes_in_r²SCAN": [{"change": "¹³C in place of ¹²C at C#1", "wavenumber_cm⁻¹": 1398, "shift_cm⁻¹": -1.2}], "by_method_cm⁻¹": {"r²SCAN": 1399, "HSE06": 1413, "RPBE": 1378}, "methods'_range_as_%_of_their_mean": 2.5}], "modes_above_the_bands_on_the_defect's_other_atoms": [{"r²SCAN_wavenumber_cm⁻¹": 1446, "atom_with_the_largest_share": "C (35%), 3.3 Å from the nearest light atom, with C at 1.45 Å, C at 1.50 Å, C at 1.51 Å and C at 1.59 Å"}, {"r²SCAN_wavenumber_cm⁻¹": 1429, "atom_with_the_largest_share": "C (27%), 4.6 Å from the nearest light atom, with C at 1.46 Å, C at 1.51 Å, C at 1.52 Å and C at 1.56 Å"}, {"r²SCAN_wavenumber_cm⁻¹": 1420, "atom_with_the_largest_share": "C (28%), 1.3 Å from the nearest light atom, with C at 1.31 Å, C at 1.44 Å, C at 1.44 Å and Sn at 2.20 Å"}, {"r²SCAN_wavenumber_cm⁻¹": 1390, "atom_with_the_largest_share": "C (13%), 3.3 Å from the nearest light atom, with C at 1.48 Å, C at 1.49 Å, C at 1.55 Å and C at 1.55 Å"}, {"r²SCAN_wavenumber_cm⁻¹": 1381, "atom_with_the_largest_share": "C (13%), 3.3 Å from the nearest light atom, with C at 1.48 Å, C at 1.49 Å, C at 1.55 Å and C at 1.55 Å"}], "light_atoms_in_r²SCAN": [{"atom": "C#1", "neighbours_Å": {"C#2": 1.311, "C#3": 1.341, "C#4": 1.368}, "principal_axes": [{"axis": "-0.53 0.66 -0.53", "force_constant_eV/Å²": 112.3, "own_wavenumber_cm⁻¹": 1596, "quartiles_cm⁻¹": [690, 1970, 1970]}, {"axis": "-0.48 -0.75 -0.45", "force_constant_eV/Å²": 78.2, "own_wavenumber_cm⁻¹": 1331, "quartiles_cm⁻¹": [660, 1700, 1700]}, {"axis": "0.69 -0.02 -0.72", "force_constant_eV/Å²": 11.2, "own_wavenumber_cm⁻¹": 503, "quartiles_cm⁻¹": [330, 440, 560]}]}], "bonds_by_method_Å": {"mean from C#1 to C#2 and C#3": {"r²SCAN": 1.326, "HSE06": 1.324, "PBEsol": 1.332, "RPBE": 1.331}}, "host_crystal": {"primitive_cell_Å": ["0.0000 1.7799 -1.7799", "-1.7799 -1.7799 0.0000", "0.0000 1.7799 1.7799"], "supercell_matrices": {"96 sites": [[2, 4, 4], [0, 4, 1], [-2, 0, 3]]}}, "run_times": ["r²SCAN relaxation, force constants and local modes, in VASP, in the small cell (97 atoms): 5,942 s on 16 vCPUs (AMD EPYC).", "HSE06 relaxation and displacements, in VASP, in the small cell (97 atoms): 2,385 s on 32 vCPUs (AMD EPYC).", "PBEsol relaxation and displacements, in VASP, in the small cell (97 atoms): 648 s on 16 vCPUs (AMD EPYC).", "RPBE relaxation and displacements, in VASP, in the small cell (97 atoms): 1,396 s on 16 vCPUs (Intel Xeon).", "r²SCAN single point at another spin, in VASP, in the small cell (97 atoms): 161 s on 16 vCPUs (AMD EPYC)."]}